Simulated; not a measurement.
{"material": "Free-standing 2D layers of AgBiP₂S₆", "method": "Plane-wave PAW r²SCAN+rVV10 in VASP.", "aim": "The response of its polar form to added carriers.", "no_result": "The layer has no stable polar form with a known path of reversal.", "run_times": ["r²SCAN+rVV10 relaxation in VASP, 3 runs (10 atoms): 280 to 1,878 s each on 16 vCPUs (AMD EPYC).", "r²SCAN+rVV10 relaxation in VASP (10 atoms): 419 s on 8 vCPUs (AMD EPYC).", "PBEsol relaxation in VASP (10 atoms): 1,486 s on 8 vCPUs (AMD EPYC).", "LDA relaxation in VASP (10 atoms): 1,188 s on 8 vCPUs (AMD EPYC)."]}